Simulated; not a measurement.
{"formula": "K8SrPo6", "space_group": "I-42m", "property": "orbital make-up of the electronic states", "method": {"name": "r²SCAN+rVV10, with Löwdin's projections of the states", "program": "our DFT code", "known_error": "In our tests on 61 crystals, our DFT code and VASP agreed within 0.05 eV on a centre and 1 point on a share nine times in ten, but another choice of orbitals often changes a share by 10 to 60% of itself, and typically moves a centre by 0.1 eV, or by 0.3 for an early metal's d and 0.7 for a metal's p."}, "notes": ["Our DFT code projects the states on free atoms' orbitals, made orthogonal by Löwdin's method, and our own script averages over energy, so counts and shares are approximate.", "A shell's centre is the mean energy of the middle 80% of its filled states, over all its element's atoms, and its marks are the means around their 10% and 90% points. Its count includes its share of the bonds, so a formally empty shell has one too.", "Energies are from the Fermi level, and states are counted down to −17 eV. A shell may have gaps between its marks, so its centre is a mean and needn't be a level. Weight in a distant band can pull a mark far out, and the centre too.", "Densities of states are of both spins, and are converged to about 5%, except beside narrow peaks and in dips. Those at the Fermi level are averaged over about 0.1 eV, so beside a steep edge they take in its tail.", "The empty d shell of K isn't projected on, though those of Ca, Sr and Ba are. So the other atoms' figures take in part of that weight, and can read up to about a fifth higher than they would beside one of those three.", "The rest of the states lies in shells that aren't named, such as most elements' outer s, or in no orbital, as between the atoms. Most metals' empty p shells aren't projected on, so their neighbours' counts and shares take in part of that weight.", "The empty d shell of Sr is projected on for the shares, and not for the counts.", "The d shell of Sr is wide enough to take in part of the neighbours' states, so its weight at the Fermi level can be too high.", "These states are calculated without spin–orbit coupling, which would split Po 6p.", "The remaining notes are on the crystal's structure and ground state.", "Nearly all the compounds of Po from which the hull is built are copies of like elements' compounds, so a missing competing phase is likelier than usual."], "structure": {"cell": {"a": 13.761, "c": 6.366}, "sites": [["K", "16j", 0.088, 0.277, 0.2611], ["Sr", "2a", 0, 0, 0], ["Po", "4c", 0, 0.5, 0], ["Po", "8i", 0.1523, 0.1523, 0.7644]], "relaxed_in": "r²SCAN+rVV10", "starting_structure": "a guess, made by putting other elements into another crystal's structure, with its cell estimated from like compounds, by learned potentials and a fit to DFT's volumes"}, "values": {"filled_shells": {"K 3p": {"electrons_per_atom": 6.0, "centre_eV": -13.89, "lower_mark_eV": -14.0, "upper_mark_eV": -13.8}, "Po 6p": {"electrons_per_atom": 5.1, "centre_eV": -0.75, "lower_mark_eV": -2.0, "upper_mark_eV": -0.1}}, "states_at_the_fermi_level_per_eV_per_atom": null, "mean_states_per_eV_per_atom_in_ranges_from_the_fermi_level": {"−1.5 to 0 eV": 1.26, "−0.3 to 0 eV": 1.79, "0 to 0.3 eV": null, "0 to 1.5 eV": 0.027}, "shares_at_the_fermi_level_percent": {"Po 6p": 94, "Sr 4d": 2, "the rest": 4}, "states_at_the_fermi_level_per_eV_per_atom_of_its_element": null}, "ground_state": {"method": "r²SCAN+rVV10", "program": "our DFT code", "energy_above_hull_meV_per_atom": 14, "magnetic_order": "none"}, "notes_on_the_results": {"notes": ["No value is given for the states at the Fermi level, since the states vary too steeply with energy there for an average to describe them.", "No value is given for the mean density of states from 0 to 0.3 eV, since the k-mesh may be too coarse for it.", "Within 1.5 eV of the Fermi level the density of states, per eV and atom and averaged over about 0.1 eV, is highest (1.93) at −0.20 eV. It stays above half of that from −1.03 to −0.03 eV. Within 1.5 eV of the Fermi level it is lowest (0.022) at +1.35 eV."]}, "run_times": {"this_property": ["Our DFT code, r²SCAN+rVV10 single point with density of states, 2 runs (15 atoms, 6×6×6 k-mesh, 12×12×12 k-mesh for the density of states): 6.2 to 7.0 min each on 16 vCPUs (Intel Xeon).", "Of these, the runs added for the analysis of the shells (methods run: r²SCAN+rVV10) used 1.7 vCPU-hours.", "Of these, the runs added for the analysis of the Fermi level (methods run: r²SCAN+rVV10) used 1.9 vCPU-hours.", "A calculation may also rest on runs that weren't added for it."]}}